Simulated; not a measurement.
{"material": "P6₃/mmc RhTe(10-11) on C2/c LuNbO₄(010)", "family": "metals on semiconductors and insulators", "design": {"substrate": "LuNbO4", "film": "RhTe", "fit": 1}, "method": "One abrupt interface between two stoichiometric slabs in vacuum, at 0 K, with the film strained to the substrate. Indices are on the axes of each space group's standard setting. Each crystal was relaxed beforehand in r²SCAN+rVV10 in VASP. The learned potential PET-MAD ranked its faces and endings, and with D3 chose the arrangement, and but for magnetic metals and some other magnets set the film's thinning and inner displacements and each slab's far face, which DFT holds as they are. r²SCAN+rVV10 in our DFT code (PAW, 480 eV, dipole correction) relaxed up to 6 Å on each side of the interface, and the same atoms of each slab alone, for up to three pairs of endings. The values are those of the pair with the highest work of separation less the cost of its two cuts, which is the potential's less what the bare slabs gain in DFT. Band edges are those of the unstrained bulk crystals in HSE06, plus any spin–orbit shift from r²SCAN in VASP, lined up by the atoms' potentials in each slab's middle, and followed to the interface along any field there.", "check_against_measurements": {"summary": "The barriers were compared with published measurements on 249 pairs, whatever face was measured and with a pair's two barriers related by its measured gap, and were 0.45 eV off for electrons and 0.53 for holes (root mean square), with the largest misses on wide gaps. Their differences between two substrates under one metal beat predicting none, though for electrons only narrowly without the gaps of over 5 eV, but those between two metals on one substrate didn't: they were 0.44 eV off against 0.38, though 70% of those measured at 0.2 eV or more had the right sign. The works were compared with those of 62 pairs, mostly from liquid drops on ceramics or glass and then raised by 28% (the median by which the solid metals' calculated surface energies exceed their liquids' measured surface tensions), and were 0.76 J/m² too high on average, most of all on nitrides, SiC and diamond, and their differences were worse than predicting none (1.04 against 0.54 J/m²). The dipole is unchecked. Where two metals' barriers were calculated to differ by 0.65 eV or more, the measured difference was typically a third of that, so a ranking of metals is the calculation's, and may not hold in real contacts. The 25 electron barriers that were calculated at 0.6 eV or less, with 1.5 eV or more for holes, were 0.5 eV too low on average. About a fifth of the library was added after this comparison: most of its magnets, ordered alloys and semimetals, every crystal of over 24 atoms, and those with Pr, Nd or a noble gas. Eleven electron barriers with those metals, seven of them Cr's, were then 0.77 eV off, or 0.43 without Cr on BN, which was 2.2 eV too low. Three more were stopped unfinished.", "properties": {"electron barrier": {"bar": "missed, with an error in a change of substrate of 0.63 eV, against a bar of 0.40 and 1.31 for predicting no change", "least_change_taken_as_resolved": "0.65 eV"}, "hole barrier": {"bar": "missed, with an error in a change of substrate of 0.80 eV, against a bar of 0.40 and 1.71 for predicting no change", "least_change_taken_as_resolved": "0.8 eV"}}, "failed": {"a barrier's change between two metals on one substrate": "an error of 0.44 eV, against a bar of 0.40 and 0.38 for predicting no change", "work of separation": "an error in a change of 1.04 J/m², against a bar of 0.45 and 0.54 for predicting no change"}}, "known_limit": "Against measurements of liquid metals on crystals with a gap, this method's works of separation did worse than predicting no change. They are those of ideal, clean faces, and can be many times the measured ones, above all on diamond, SiC and nitrides. Where our DFT code holds a lanthanide's 4f shell in the core, it uses pslibrary's PAW files with an added f projector. That projector was set by agreement with VASP, so a repeat in VASP isn't wholly independent.", "warnings": ["The 4f electrons of Lu are held in the core, as for a trivalent atom, by pslibrary's PAW files with an added f projector that was set by agreement with VASP.", "Nothing tests how far the two crystals would react in time, or whether this interface could be grown. Other faces, endings or oxygen contents can give very different values."], "caution": "Some of these results are doubtful; see the notes after them.", "substrate": {"formula": "LuNbO4", "space_group": "C2/c", "lattice_lengths_A": [6.954, 10.71, 5.019], "face": "(010)", "cells_in_the_ending": 1, "outer_planes_before_relaxing": "O₂, LuNb at 1.0 Å, O₂ at 1.9 Å, O₂ at 2.6 Å", "on_the_relaxed_bare_face": "each element's outermost atom lies at a depth of 0.0 Å for O, 1.0 Å for Lu and 1.0 Å for Nb", "hse06_gap_eV": 5.2, "r2scan_rvv10_gap_without_spin_orbit_coupling_eV": 4.1, "spin_orbit_coupling_included": true, "bare_ionisation_energy_eV": 8.67, "bare_electron_affinity_eV": 3.46}, "film": {"formula": "RhTe", "space_group": "P6_3/mmc", "lattice_lengths_A": [4.006, 4.006, 5.693], "face": "(10-11)", "cells_in_the_ending": 1, "outer_planes_before_relaxing": "Rh, RhTe at 1.4 Å, Te at 1.7 Å, Rh at 3.0 Å", "on_the_relaxed_bare_face": "each element's outermost atom lies at a depth of 0.0 Å for Te and 0.5 Å for Rh", "note": "The lattice lengths are the unstrained crystal's, and the bare levels the strained film's.", "bare_work_function_eV": 4.62}, "fit": "3 cells of RhTe(10-11) on 3 of LuNbO₄(010), with [2-1-1-3] along [100], in 77.6 Å² and 192 atoms; the film is strained by +0.4% and −3.6% in the plane and +2.4% along its normal", "values": {"electron_barrier_eV": 1.12, "hole_barrier_eV": 4.09, "work_of_separation_J_per_m2": 0.46, "shortest_distance_across_A": 2.14, "interface_dipole_eV": 0.04}, "standard_errors": {}, "definitions": {"electron_barrier_eV": "The substrate's conduction edge less the Fermi level.", "hole_barrier_eV": "The Fermi level less the substrate's valence edge.", "work_of_separation_J_per_m2": "The energy to part the interface into two relaxed slabs, with the film still strained.", "shortest_distance_across_A": "The shortest distance between an atom of the substrate and one of the film.", "interface_dipole_eV": "How far joining raises the film's levels against the substrate's, from where a common vacuum level puts them."}, "search": ["the learned potential PET-MAD, with D3's dispersion, relaxed 32 placings of 2 pairs of endings, and has a work of separation of 0.61 J/m² for this one", "LuNbO₄ ends, before relaxing and in one cell of its face, in O₂, LuNb at 1.0 Å, O₂ at 1.9 Å, O₂ at 2.6 Å", "RhTe ends, before relaxing and in one cell of its face, in Rh, RhTe at 1.4 Å, Te at 1.7 Å, Rh at 3.0 Å"], "other_endings": ["in the same DFT with RhTe ending in RhTe, Te at 0.5 Å, Rh at 1.7 Å, RhTe at 3.1 Å, which ranks 0.19 J/m² behind: electron barrier 1.40 eV, hole barrier 3.80 eV, dipole −0.11 eV and work of separation 0.35 J/m², with a bare work function of 4.75 eV for RhTe and Te–O nearest across (its joined cell's furthest atom, of Rh, moved 0.72 Å; less sure, for a slab that may have changed form)"], "bonding": "shortest distance across 2.14 Å (Rh–O, the film's atom first); contacts within 1.17 times their covalent radii and 0.7 Å of both atoms' shortest: Rh–O 3.9 per nm² at 2.14–2.24 Å, Rh–Nb 1.3 per nm² at 2.84 Å", "structure": {"cell_A": [[-4.673, 5.151, 0.0], [-10.384, -5.151, 0.0], [0.0, 0.0, 48.0]], "symbols": "O O Lu Nb O O O O Nb Lu O O O O Lu Nb O O O O Nb Lu O O O O Lu Nb O O O O Nb Lu O O O O Lu Nb O O O O Nb Lu O O O O Lu Nb O O O O Nb Lu O O O O Lu Nb O O O O Nb Lu O O O O Lu Nb O O O O Nb Lu O O O O Lu Nb O O O O Nb Lu O O O O Lu Nb O O O O Nb Lu O O O O Lu Nb O O O O Nb Lu O O O O Lu Nb O O O O Nb Lu O O O O Lu Nb O O O O Nb Lu O O Te Rh Te Rh Te Rh Te Rh Te Rh Te Rh Te Rh Te Rh Te Rh Te Rh Te Rh Te Rh Te Rh Te Rh Te Rh Te Rh Te Rh Te Rh Te Rh Te Rh Te Rh Te Rh Te Rh Te Rh", "substrate_atoms": 144, "positions_from_the_learned_potential_A": [[-5.23, -1.09, 7.42], [-7.31, 1.11, 7.42], [-8.61, 2.58, 8.42], [-6.28, 0.01, 8.45], [-7.15, 3.91, 9.29], [-5.05, 1.25, 9.3], [-7.61, 1.31, 10.09], [-4.93, -1.31, 10.1], [-8.78, 0.0, 10.87], [-6.1, 2.58, 11.11], [-4.97, 0.86, 11.99], [-2.56, -0.86, 11.98], [-7.4, 1.71, 12.83], [-4.8, 3.44, 12.83], [-6.27, 0.0, 13.74], [-8.61, 2.58, 13.94], [-9.76, 1.28, 14.77], [-2.79, -1.28, 14.77], [-4.95, 3.87, 15.45], [-7.25, 1.28, 15.45], [-6.1, 2.58, 16.29], [-8.78, 0.0, 16.49], [-7.31, 3.44, 17.4], [-9.91, 1.71, 17.4], [-5.06, -0.87, 18.18], [-7.48, 0.87, 18.18], [-8.61, 2.58, 19.09], [-6.27, 0.0, 19.29], [-7.07, 3.86, 20.13], [-5.13, 1.29, 20.13], [-7.64, 1.29, 20.81], [-4.91, -1.29, 20.81], [-8.78, 0.0, 21.64], [-6.1, 2.58, 21.84], [-4.98, 0.87, 22.75], [-2.55, -0.87, 22.75], [-7.4, 1.71, 23.61], [-4.8, 3.44, 23.61], [-1.26, 0.0, 24.44], [-8.62, 2.57, 24.7], [-9.81, 1.29, 25.5], [-2.72, -1.31, 25.53], [-4.89, 3.85, 26.31], [-7.34, 1.32, 26.3], [-6.16, 2.62, 27.07], [-8.75, -0.04, 27.22], [-7.2, 3.69, 28.17], [-10.14, 1.43, 28.15], [-4.89, 4.06, 7.42], [-2.29, 1.11, 7.42], [-3.59, 2.58, 8.42], [-1.26, 0.01, 8.45], [-12.51, -1.24, 9.29], [-10.42, -3.9, 9.3], [-2.59, 1.31, 10.09], [-4.59, 3.85, 10.1], [-3.76, 0.0, 10.87], [-11.46, -2.57, 11.11], [-10.34, -4.29, 11.99], [-12.59, -0.86, 11.98], [-2.38, 1.71, 12.83], [-10.17, -1.71, 12.83], [-1.25, 0.0, 13.74], [-3.59, 2.58, 13.94], [-4.74, 1.28, 14.77], [-12.83, -1.28, 14.77], [-10.32, -1.28, 15.45], [-2.23, 1.28, 15.45], [-11.47, -2.58, 16.29], [-3.76, -0.0, 16.49], [-12.68, -1.71, 17.4], [-4.89, 1.71, 17.4], [-4.72, 4.28, 18.18], [-2.47, 0.87, 18.18], [-3.59, 2.58, 19.09], [-1.25, -0.0, 19.29], [-12.44, -1.29, 20.13], [-10.49, -3.86, 20.13], [-2.62, 1.29, 20.81], [-4.57, 3.86, 20.81], [-3.76, 0.0, 21.64], [-11.47, -2.58, 21.84], [-10.34, -4.28, 22.75], [-12.59, -0.87, 22.75], [-2.39, 1.71, 23.61], [-10.15, -1.71, 23.59], [-11.29, -0.0, 24.44], [-3.59, 2.58, 24.71], [-4.8, 1.3, 25.52], [-12.79, -1.29, 25.51], [-10.21, -1.31, 26.25], [-2.32, 1.31, 26.29], [-11.42, -2.59, 27.03], [-3.8, 0.03, 27.17], [-12.46, -1.48, 28.12], [-5.08, 1.54, 28.16], [-10.25, -1.09, 7.42], [-12.33, 1.11, 7.42], [-8.96, -2.57, 8.42], [-11.29, 0.01, 8.45], [-7.49, -1.24, 9.29], [-10.07, 1.25, 9.3], [-7.96, -3.84, 10.09], [-9.95, -1.31, 10.1], [-13.8, 0.0, 10.87], [-6.45, -2.57, 11.11], [-9.99, 0.86, 11.99], [-7.57, -0.86, 11.98], [-7.74, -3.44, 12.83], [-5.15, -1.71, 12.83], [-11.29, 0.0, 13.74], [-8.96, -2.58, 13.94], [-10.1, -3.87, 14.77], [-7.81, -1.28, 14.77], [-5.3, -1.28, 15.45], [-12.27, 1.28, 15.45], [-6.45, -2.58, 16.29], [-13.8, 0.0, 16.49], [-7.66, -1.71, 17.4], [-10.25, -3.44, 17.4], [-10.08, -0.87, 18.18], [-12.5, 0.87, 18.18], [-8.96, -2.58, 19.09], [-11.29, 0.0, 19.29], [-7.42, -1.29, 20.13], [-10.15, 1.29, 20.13], [-7.98, -3.86, 20.81], [-9.93, -1.29, 20.81], [-13.8, 0.0, 21.64], [-6.45, -2.58, 21.84], [-9.99, 0.87, 22.75], [-7.57, -0.87, 22.75], [-7.75, -3.45, 23.59], [-5.14, -1.71, 23.6], [-6.27, 0.0, 24.44], [-8.95, -2.57, 24.69], [-10.17, -3.84, 25.5], [-7.74, -1.31, 25.5], [-5.19, -1.33, 26.27], [-12.37, 1.31, 26.27], [-6.43, -2.6, 27.03], [-13.81, 0.0, 27.2], [-7.4, -1.52, 28.12], [-10.4, -3.61, 28.12], [-4.67, -1.97, 40.58], [-3.71, 0.47, 39.87], [-6.2, 1.15, 40.34], [-7.2, 3.19, 38.88], [-3.47, -0.02, 37.4], [-5.99, 0.72, 37.74], [-8.57, 1.6, 37.13], [-5.0, -1.29, 35.73], [-6.01, 0.81, 34.5], [-8.54, 1.55, 34.39], [-2.96, -1.07, 33.98], [-4.07, 1.15, 32.65], [-8.51, 1.62, 31.52], [-2.94, -1.05, 31.37], [-5.48, -0.37, 30.86], [-6.54, 1.76, 29.9], [-8.13, -3.68, 40.58], [-7.17, -1.25, 39.87], [-9.66, -0.57, 40.34], [-10.66, 1.47, 38.88], [-6.93, -1.74, 37.4], [-9.45, -1.0, 37.74], [-12.03, -0.12, 37.13], [-8.46, -3.01, 35.73], [-9.49, -0.93, 34.46], [-12.01, -0.16, 34.36], [-6.42, -2.8, 33.99], [-7.5, -0.55, 32.68], [-12.02, -0.09, 31.49], [-6.44, -2.77, 31.4], [-8.97, -1.95, 30.85], [-9.94, 0.24, 29.95], [-1.21, -0.25, 40.58], [-10.63, -2.96, 39.87], [-2.74, 2.87, 40.34], [-14.12, -0.25, 38.88], [-10.39, -3.45, 37.4], [-2.53, 2.44, 37.74], [-5.11, 3.31, 37.13], [-1.54, 0.42, 35.73], [-2.57, 2.51, 34.47], [-5.08, 3.28, 34.35], [-9.88, -4.49, 33.95], [-11.01, -2.27, 32.62], [-5.09, 3.32, 31.49], [-9.87, -4.45, 31.33], [-2.02, 1.37, 30.84], [-13.48, -1.54, 29.99]], "relaxed_positions_A": [[-5.23, -1.09, 7.42], [-7.31, 1.11, 7.42], [-8.61, 2.58, 8.42], [-6.28, 0.01, 8.45], [-7.15, 3.91, 9.29], [-5.05, 1.25, 9.3], [-7.61, 1.31, 10.09], [-4.93, -1.31, 10.1], [-8.78, 0.0, 10.87], [-6.1, 2.58, 11.11], [-4.97, 0.86, 11.99], [-2.56, -0.86, 11.98], [-7.4, 1.71, 12.83], [-4.8, 3.44, 12.83], [-6.27, 0.0, 13.74], [-8.61, 2.58, 13.94], [-9.76, 1.28, 14.77], [-2.79, -1.28, 14.77], [-4.95, 3.87, 15.45], [-7.25, 1.28, 15.45], [-6.1, 2.58, 16.29], [-8.78, 0.0, 16.49], [-7.31, 3.44, 17.4], [-9.91, 1.71, 17.4], [-5.06, -0.87, 18.18], [-7.48, 0.87, 18.18], [-8.61, 2.58, 19.09], [-6.27, 0.0, 19.29], [-7.07, 3.86, 20.13], [-5.13, 1.29, 20.13], [-7.64, 1.29, 20.81], [-4.91, -1.29, 20.81], [-8.78, 0.0, 21.64], [-6.1, 2.58, 21.84], [-4.98, 0.87, 22.75], [-2.55, -0.87, 22.75], [-7.39, 1.71, 23.56], [-4.81, 3.45, 23.57], [-1.25, 0.0, 24.46], [-8.6, 2.59, 24.65], [-9.76, 1.29, 25.44], [-2.74, -1.28, 25.47], [-4.9, 3.87, 26.28], [-7.3, 1.33, 26.26], [-6.17, 2.64, 27.1], [-8.75, -0.02, 27.14], [-7.22, 3.77, 28.11], [-10.09, 1.48, 28.08], [-4.89, 4.06, 7.42], [-2.29, 1.11, 7.42], [-3.59, 2.58, 8.42], [-1.26, 0.01, 8.45], [-12.51, -1.24, 9.29], [-10.42, -3.9, 9.3], [-2.59, 1.31, 10.09], [-4.59, 3.85, 10.1], [-3.76, 0.0, 10.87], [-11.46, -2.57, 11.11], [-10.34, -4.29, 11.99], [-12.59, -0.86, 11.98], [-2.38, 1.71, 12.83], [-10.17, -1.71, 12.83], [-1.25, 0.0, 13.74], [-3.59, 2.58, 13.94], [-4.74, 1.28, 14.77], [-12.83, -1.28, 14.77], [-10.32, -1.28, 15.45], [-2.23, 1.28, 15.45], [-11.47, -2.58, 16.29], [-3.76, 0.0, 16.49], [-12.68, -1.71, 17.4], [-4.89, 1.71, 17.4], [-4.72, 4.28, 18.18], [-2.47, 0.87, 18.18], [-3.59, 2.58, 19.09], [-1.25, 0.0, 19.29], [-12.44, -1.29, 20.13], [-10.49, -3.86, 20.13], [-2.62, 1.29, 20.81], [-4.57, 3.86, 20.81], [-3.76, 0.0, 21.64], [-11.47, -2.58, 21.84], [-10.34, -4.28, 22.75], [-12.59, -0.87, 22.75], [-2.37, 1.7, 23.56], [-10.17, -1.7, 23.54], [-11.29, 0.0, 24.45], [-3.59, 2.58, 24.66], [-4.75, 1.29, 25.46], [-12.81, -1.27, 25.45], [-10.22, -1.29, 26.18], [-2.28, 1.31, 26.24], [-11.39, -2.59, 27.01], [-3.79, 0.05, 27.1], [-12.42, -1.47, 28.07], [-5.01, 1.55, 28.12], [-10.25, -1.09, 7.42], [-12.33, 1.11, 7.42], [-8.96, -2.57, 8.42], [-11.29, 0.01, 8.45], [-7.49, -1.24, 9.29], [-10.07, 1.25, 9.3], [-7.96, -3.84, 10.09], [-9.95, -1.31, 10.1], [-13.8, 0.0, 10.87], [-6.45, -2.57, 11.11], [-9.99, 0.86, 11.99], [-7.57, -0.86, 11.98], [-7.74, -3.44, 12.83], [-5.15, -1.71, 12.83], [-11.29, 0.0, 13.74], [-8.96, -2.58, 13.94], [-10.1, -3.87, 14.77], [-7.81, -1.28, 14.77], [-5.3, -1.28, 15.45], [-12.27, 1.28, 15.45], [-6.45, -2.58, 16.29], [-13.8, 0.0, 16.49], [-7.66, -1.71, 17.4], [-10.25, -3.44, 17.4], [-10.08, -0.87, 18.18], [-12.5, 0.87, 18.18], [-8.96, -2.58, 19.09], [-11.29, 0.0, 19.29], [-7.42, -1.29, 20.13], [-10.15, 1.29, 20.13], [-7.98, -3.86, 20.81], [-9.93, -1.29, 20.81], [-13.8, 0.0, 21.64], [-6.45, -2.58, 21.84], [-9.99, 0.87, 22.75], [-7.57, -0.87, 22.75], [-7.73, -3.45, 23.54], [-5.15, -1.7, 23.55], [-6.26, 0.01, 24.45], [-8.94, -2.57, 24.64], [-10.13, -3.85, 25.45], [-7.75, -1.29, 25.44], [-5.21, -1.29, 26.2], [-12.33, 1.29, 26.2], [-6.43, -2.58, 26.99], [-13.79, -0.01, 27.14], [-7.43, -1.51, 28.05], [-10.35, -3.62, 28.07], [-4.73, -2.02, 40.46], [-3.77, 0.42, 39.75], [-6.26, 1.1, 40.22], [-7.26, 3.14, 38.76], [-3.53, -0.07, 37.28], [-6.05, 0.67, 37.62], [-8.63, 1.54, 37.01], [-5.06, -1.35, 35.61], [-6.08, 0.78, 34.39], [-8.62, 1.53, 34.3], [-3.03, -1.11, 33.86], [-4.12, 1.08, 32.54], [-8.55, 1.53, 31.33], [-2.97, -1.15, 31.29], [-5.52, -0.43, 30.75], [-6.52, 1.75, 29.77], [-8.19, -3.74, 40.46], [-7.23, -1.3, 39.75], [-9.72, -0.62, 40.22], [-10.72, 1.42, 38.76], [-6.99, -1.79, 37.28], [-9.51, -1.05, 37.62], [-12.09, -0.17, 37.01], [-8.52, -3.06, 35.61], [-9.55, -0.96, 34.34], [-12.09, -0.18, 34.24], [-6.48, -2.83, 33.88], [-7.57, -0.58, 32.58], [-12.08, -0.13, 31.39], [-6.47, -2.84, 31.32], [-9.03, -2.0, 30.77], [-10.03, 0.16, 29.82], [-1.27, -0.3, 40.46], [-10.69, -3.01, 39.75], [-2.8, 2.81, 40.22], [-14.18, -0.3, 38.76], [-10.46, -3.51, 37.28], [-2.59, 2.38, 37.62], [-5.17, 3.26, 37.01], [-1.6, 0.37, 35.61], [-2.64, 2.48, 34.36], [-5.14, 3.29, 34.22], [-9.95, -4.52, 33.86], [-11.09, -2.3, 32.5], [-5.12, 3.29, 31.41], [-9.91, -4.51, 31.29], [-2.09, 1.3, 30.72], [-13.55, -1.55, 29.88]], "largest_force_eV_per_A": 0.051}, "notes_on_the_results": {"warnings": ["Alone, the slab of RhTe has rearranged, moving an atom of Rh by 2.5 Å. Its bare levels are that slab's, and the work is measured against it."]}, "run_times": ["structure search with the learned potential PET-MAD and D3 (192 atoms): 373 s on 16 vCPUs (AMD EPYC).", "r²SCAN+rVV10 potentials and edges of a bulk crystal in our DFT code (12 atoms): 8 s on 16 vCPUs (AMD EPYC).", "HSE06 band edges of a bulk crystal in our DFT code (12 atoms): 42 s on 16 vCPUs (AMD EPYC).", "r²SCAN+rVV10 relaxation of a slab in our DFT code, 5 runs (144 to 192 atoms): 1,179 to 11,889 s each on 16 vCPUs (AMD EPYC, Intel Xeon).", "r²SCAN+rVV10 single point of a slab in our DFT code, 2 runs (192 atoms): 2,724 to 3,149 s each on 60 vCPUs (Intel Xeon).", "r²SCAN+rVV10 single point of a slab in our DFT code (144 atoms): 1,208 s on 16 vCPUs (Intel Xeon).", "r²SCAN+rVV10 relaxation of a slab in our DFT code, 2 runs (48 atoms): 108 to 181 s each on 16 vCPUs (Intel Xeon).", "r²SCAN+rVV10 single point of a slab in our DFT code, 2 runs (48 atoms): 98 to 106 s each on 16 vCPUs (Intel Xeon)."]}